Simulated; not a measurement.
{"formula": "Zr5Mn4In", "space_group": "P4/mmm", "property": "magnetocrystalline anisotropy and orbital moments", "method": {"name": "r²SCAN with spin–orbit coupling, in the projected form, by second variation, summed by tetrahedra", "program": "dft", "known_error": "On 20 ferromagnetic metals in our tests, given their measured structures and orders, it had the measured easy direction for 16 and the anisotropy constant within a factor of two for 10, but another order can reverse its sign. r²SCAN has no unique form for spins that can tilt. On 60 random magnets with small cells, in the DFT code but with smearing, older PAW data and coarser k-meshes, the spin–orbit part in its multicollinear form, which we trust less, differed from the projected form's by a median of 21%, and had the other sign for 6. In the projected form, second variation came within 10% of self-consistent runs for 56 of the 58 of those that had both."}, "notes": ["The anisotropy is for 0 K, and includes the dipolar energy. We haven't tested the orbital moments against measurements.", "The remaining notes are on the crystal's structure and ground state.", "r²SCAN can give a metal moments that are too large, or that the real one lacks, and can choose the wrong order.", "r²SCAN's large moments on Mn made several metals' volumes over 5% too large in our tests."], "caution": "The crystal's structure or ground state is in some doubt; see the notes after the results.", "structure": {"cell": {"a": 3.102, "c": 20.471}, "sites": [["Zr", "1a", 0, 0, 0], ["Zr", "2g", 0, 0, 0.1945], ["Zr", "2g", 0, 0, 0.3858], ["Mn", "2h", 0.5, 0.5, 0.0953], ["Mn", "2h", 0.5, 0.5, 0.291], ["In", "1d", 0.5, 0.5, 0.5]], "relaxed_in": "r²SCAN", "starting_structure": "a guess, made by putting other elements into a known structure and scaling its cell"}, "values": {"anisotropy_constant_MJ_per_m3": 0.083, "anisotropy_energy_meV_per_magnetic_atom": 0.025, "easy_axis": "c", "direction_is_clear_of_the_k_point_error": true, "orbital_moments_μB": {"spins along c": {"Zr2": -0.029, "Zr3": -0.019, "Mn1": -0.004, "Mn2": -0.004}, "spins along a": {"Zr2": -0.017, "Zr3": -0.013, "Mn1": 0.0, "Mn2": 0.0}}}, "ground_state": {"method": "r²SCAN", "program": "dft", "energy_above_hull_meV_per_atom": 124, "magnetic_order": "antiferromagnetic"}, "notes_on_the_results": {"notes": ["In the calculated order, spins are parallel out to 3.10 Å, and opposed in all of the Mn1–Mn1 pairs at 3.90 Å and in none of the Mn1–Mn2 pairs at 4.01 Å. An element's sites are numbered as they come in the structure. The real crystal's pattern can be another.", "Spin–orbit coupling is added to the collinear state by second variation. In r²SCAN the spin moments within atomic spheres are Zr2 ±0.65, Zr3 ±0.46, Mn1 ±3.71, Mn2 ±3.78 μB. The magnetic atoms are taken to be those of Mn1 and Mn2.", "The easy axis is c. Spins at right angles to it, along a, cost 0.0255 meV per magnetic atom more, so K = 0.083 MJ/m³, to within about 0.006 from the k-points and how they are summed.", "In meV per magnetic atom, the energy along a less that along c is made of +0.163 from spin–orbit coupling in second variation with smearing, +0.004 from removing the smearing and −0.141 from the dipolar fields between the atoms (without a sample's shape). Half the change in each element's spin–orbit energy is Zr +0.162, Mn −0.001, In +0.000. That splits what two elements cause together equally between them, and would add up to the first part if second order were exact.", "Orbital moments are means over a site's atoms, projected on orthogonalised (Löwdin) atomic orbitals, in second variation, and positive where parallel to the atom's spin.", "The dipolar part is summed over the spin density of the run without spin–orbit coupling. It leaves out each atom's field on itself, taking an atom to be all the points that lie nearest to it. With touching spheres as the atoms, it would be −0.140 meV per magnetic atom, in place of −0.141.", "In its projected form, r²SCAN sees the spin density only along the direction that is being tested, so a tilt of the spins away from that direction has no exchange field.", "The finest k-mesh has 1,568 points. The directions' energies are summed on it by tetrahedra, which have no smearing but converge more slowly with the k-mesh. The density, the spin and orbital moments and the elements' shares have a Gaussian smearing of 0.1 eV. The PAW data and the cutoff, of 528 eV, are the defaults of the DFT code.", "The remaining notes are on the crystal's structure and ground state.", "The crystal's relaxation moved far from the starting structure."]}, "run_times": {"this_property": ["r²SCAN single point (10 atoms, 196 k-points, spin-polarised): 2.2 min on 4 vCPUs (Intel Xeon).", "NumPy and SciPy, dipolar sum over the spin density: 17 s on 4 vCPUs (Intel Xeon).", "r²SCAN single point with force-theorem magnetic anisotropy, continued from the converged state, 2 runs (10 atoms, 196 k-points, spin-polarised): 3.6 min and 14 min (1,568-point k-mesh for the non-self-consistent bands) on 4 vCPUs (Intel Xeon).", "Together these used 82 vCPU-minutes."]}}